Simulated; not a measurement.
{"formula": "Y8Sn3Te4S", "space_group": "R-3m", "property": "Bader charges", "method": {"name": "r²SCAN+rVV10, with Bader's analysis of the density", "program": "our DFT code", "known_error": "In our tests on over 100 crystals, our DFT code's and VASP's mean charges of an element differed by 0.01 e in the median, and by about 0.3 e at most, in perchlorates, where our DFT code's match a calculation with all the electrons."}, "notes": ["A Bader charge is not an oxidation state: in a salt it's usually smaller, and in an alloy it also counts how the atoms share the space.", "Our own script averages the atoms' charges, and gives any maximum of the density on a bond between two like atoms of a non-metal or metalloid to those atoms.", "Electrons between the atoms, as in an electride, count as an atom's unless the density has a maximum there.", "The values leave out spin–orbit coupling."], "values": {"mean_charges_e": {"Y": 1.69, "Sn": -2.02, "Te": -1.46, "S": -1.62}, "mean_basin_volumes_Å3": {"Y": 17.1, "Sn": 41.2, "Te": 41.4, "S": 31.6}}, "structure": {"cell": {"a": 8.618, "c": 21.345}, "sites": [["Y", "6c", 0, 0, 0.2458], ["Y", "18h", 0.1695, 0.8305, 0.0903], ["Sn", "9d", 0.5, 0, 0.5], ["Te", "3a", 0, 0, 0], ["Te", "9e", 0.5, 0, 0], ["S", "3b", 0, 0, 0.5]], "relaxed_in": "r²SCAN+rVV10", "starting_structure": "a guess, made by putting other elements into a known structure and scaling its cell"}, "ground_state": {"method": "r²SCAN+rVV10", "program": "our DFT code", "energy_above_hull_meV_per_atom": 32, "magnetic_order": "none"}, "run_times": {"this_property": ["Our DFT code, r²SCAN+rVV10 single point with Bader charges (16 atoms, 8×8×8 k-mesh): 19 s on 16 vCPUs (AMD EPYC)."]}}